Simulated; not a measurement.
{"subject": "a clean grain boundary", "material": "IrAl (CsCl type)", "boundary": "Σ7 (321)[-111] symmetric tilt boundary", "method": "Plane-wave PAW DFT in our DFT code, at 0 K, without vibrations or spin–orbit coupling. The cell is a periodic bicrystal of 60 atoms, with two equivalent boundaries about 12 Å apart. r²SCAN relaxed its atoms (to 0.01 eV/Å, from a shaken start in place of the program's test for saddles) and its third vector, with the other two held at r²SCAN's bulk lattice. The boundary's energy is the bicrystal's excess over the perfect crystal, on the same k-points in the plane. The work of separation is the energy to part one boundary into two faces in the same repeat, so it has no plastic work and no larger reconstruction. The faces are as the cut leaves them, and may keep part of the boundary. r²SCAN relaxed the faces on a coarser mesh, and their energy is on the bicrystal's. The values in PBEsol and RPBE are single points on r²SCAN's structures, scaled evenly to each method's own bulk volume. The bicrystal's mesh has 104 k-points, a Gaussian smearing of 0.15 eV is extrapolated to none, and the smooth cutoff's middle is 570 eV in r²SCAN, 450 eV in PBEsol and 450 eV in RPBE. The search for lower electronic states was on for these energies.", "search": "Potentials only proposed the structures. 542 trials, many with annealing, varied the grains' slide and the boundary's number of atoms, in repeats of up to 2 coincidence cells, at the crystal's own composition. Most ran on the learned potential NEP89, and the learned potential PET-MAD ranked the best. The first two searches, which were independent, ended on the same energy. r²SCAN relaxed 3 candidates, and this is the lowest that ended soundly, or the simplest within 0.003 J/m² plus 0.7% of it. The cut is the weakest that the potential found among 42 flat and wavy ones.", "lab_check": "Our energies of conducting compounds' boundaries have no lab check, as we found no usable measurement.", "our_tests": "These are of samples from all our crystals. Of 62 boundaries searched again, about three times as long and from other seeds, 4 fell by 3 to 5% in energy and no other by over 1%. In 30, grains 1.7 times as thick changed the energy by 1.3% on average (at most 6.5%), and the excess volume by 0.03 Å (10% of its mean). Relaxing 13 again, with no symmetry and the program's own tolerances and test for saddles, left 12 within 0.5%, while one grain of the other transformed. On six, VASP's r²SCAN was within 3% of our DFT code's in the work of separation, and in the energy within 4%, or 0.003 J/m² for a twin of 0.02.", "doubts": ["Its work of separation is an upper bound, as a larger repeat or a further search may find a weaker cut."], "geometry": {"relation": "The upper grain is the lower one turned by 180° about the boundary's normal.", "disorientation_deg": 38.2, "lower_grain's_directions": {"x": "[-111]", "y": "[1-45]"}, "r²SCAN_lattice_constants_A": [2.994, 2.994, 2.994], "in_series": ["symmetric tilt about [-111], at 38.2° (the tilt angle, which is 0° on (110))", "symmetric tilt about [11-2], at 135.6° (the tilt angle, which is 0° on (1-10))"]}, "boundary_energy_J_m2": {"r²SCAN": 1.203, "PBEsol": 1.155, "RPBE": 0.992}, "work_of_separation_J_m2": {"r²SCAN": 3.54, "PBEsol": 3.71, "RPBE": 2.91}, "agreement": "The methods agree on the sign of the boundary's energy, and span 18% of r²SCAN's value. The methods agree on the sign of the work of separation, and span 23% of r²SCAN's value.", "r²SCAN_form": {"about": "A bond joins unlike atoms within 3.24 Å, so any between like atoms go uncounted. An atom is disturbed if its nearest shells, of twelve or more atoms, lie, as a root mean square, over a tenth of the shortest bond from their places in either grain. A hole's radius is the distance from its middle to the nearest nucleus. Counts are for one boundary.", "excess_volume_A3_per_A2": 0.38, "repeat_in_coincidence_cells": 1, "repeat's_area_A2": 33.5, "the_boundary's_plane_is": "no mirror or glide plane", "disturbed_atoms_per_nm2": 35.8, "net_bonds_missing_per_nm2": 17.9, "bonds_cut_in_separation_per_nm2": 17.9, "shortest_distances_A": {"bicrystal": {"Al–Al": 2.8, "Al–Ir": 2.43, "Ir–Ir": 2.82}, "bulk": {"Al–Al": 2.99, "Al–Ir": 2.59, "Ir–Ir": 2.99}}, "roomiest_hole's_radius_A": {"bicrystal": 2.14, "bulk": 1.67}}, "r²SCAN_sites": {"about": "The 12 most disturbed of the boundary's unlike sites, and then the bulk's.", "columns": ["element", "height_over_the_boundary_A", "in_each_repeat", "bonds", "shortest_bond_A", "mean_bond_A", "voronoi_volume_A3", "bader_charge_e"], "rows": [["Ir", 0.48, 1, 7, 2.43, 2.57, 14.2, -2.54], ["Al", 0.45, 1, 7, 2.43, 2.61, 14.5, 2.23], ["Al", 0.92, 1, 7, 2.59, 2.68, 15.8, 2.17], ["Ir", 1.17, 1, 7, 2.52, 2.59, 14.8, -2.56], ["Al", -0.73, 1, 7, 2.59, 2.64, 14.7, 2.17], ["Ir", -0.74, 1, 7, 2.55, 2.62, 14.4, -2.17], ["Ir", -1.79, 1, 7, 2.43, 2.53, 13.4, -2.69], ["Al", -1.79, 1, 7, 2.43, 2.54, 13.4, 2.27], ["Al", 2.0, 1, 7, 2.46, 2.56, 13.6, 2.27], ["Ir", 2.03, 1, 7, 2.53, 2.6, 13.8, -1.99], ["Al", -2.06, 1, 7, 2.5, 2.67, 15.6, 2.2], ["Ir", -2.37, 1, 7, 2.54, 2.6, 15.0, -2.2], ["Ir", "bulk", null, 8, 2.59, 2.59, 13.4, -2.33], ["Al", "bulk", null, 8, 2.59, 2.59, 13.4, 2.33]]}, "r²SCAN_other_forms": [{"repeat_in_coincidence_cells": 2, "boundary_energy_J_m2": 1.325, "excess_volume_A3_per_A2": 0.4}, {"repeat_in_coincidence_cells": 1, "boundary_energy_J_m2": 1.73, "excess_volume_A3_per_A2": 0.4}], "r²SCAN_structure": {"about": "The relaxed bicrystal, in Cartesian Å. One boundary lies at z = 12.38, and the other at about 0.", "cell": [[5.185, 0.0, 0.0], [1.728, 6.467, 0.0], [0.0, 0.0, 24.756]], "atoms": ["Al 2.58 4.56 0.45", "Ir 5.20 4.33 0.48", "Al 2.68 0.34 0.92", "Ir 5.26 0.49 1.17", "Al 4.26 2.65 2.00", "Ir 1.71 2.67 2.03", "Al 6.10 5.03 2.73", "Ir 3.49 5.00 2.79", "Al 0.86 0.82 3.54", "Ir 3.45 0.81 3.56", "Al 2.60 3.15 4.35", "Ir 5.19 3.15 4.39", "Ir 1.74 5.45 5.17", "Al 4.33 5.45 5.18", "Al 4.31 1.29 5.93", "Ir 1.72 1.29 5.95", "Ir 3.44 3.60 6.76", "Al 6.04 3.60 6.78", "Ir 5.19 5.92 7.55", "Al 2.60 5.91 7.61", "Ir 5.16 1.73 8.30", "Al 2.55 1.73 8.33", "Ir 1.68 4.11 9.14", "Al 4.31 4.08 9.19", "Ir 3.47 6.34 10.00", "Al 6.06 6.34 10.31", "Ir 3.44 2.20 10.58", "Al 0.82 2.17 10.59", "Ir 5.18 4.35 11.64", "Al 2.58 4.43 11.65", "Al 4.34 1.91 12.83", "Ir 1.71 2.14 12.85", "Al 4.23 6.13 13.29", "Ir 1.66 5.97 13.55", "Al 2.65 3.82 14.38", "Ir 5.20 3.80 14.41", "Al 0.82 1.44 15.10", "Ir 3.42 1.46 15.17", "Al 6.05 5.65 15.92", "Ir 3.46 5.65 15.94", "Al 4.31 3.32 16.73", "Ir 1.72 3.32 16.77", "Ir 5.18 1.02 17.55", "Al 2.59 1.02 17.56", "Al 2.61 5.18 18.31", "Ir 5.19 5.18 18.33", "Ir 3.47 2.86 19.14", "Al 0.87 2.87 19.16", "Ir 1.72 0.55 19.92", "Al 4.31 0.55 19.99", "Ir 1.75 4.74 20.67", "Al 4.36 4.74 20.70", "Ir 5.23 2.36 21.52", "Al 2.61 2.38 21.57", "Ir 3.45 0.13 22.38", "Al 0.85 0.13 22.69", "Ir 3.48 4.27 22.96", "Al 6.10 4.30 22.97", "Ir 1.74 2.11 24.02", "Al 4.33 2.04 24.03"]}, "run_times": ["search for the boundary's low forms, on the learned potential NEP89 (in LAMMPS) and the learned potential PET-MAD, 2 runs: 300 to 301 s each on 16 vCPUs (AMD EPYC).", "r²SCAN relaxation of the bulk, in our DFT code (2 atoms): 16 s on 16 vCPUs (AMD EPYC).", "r²SCAN relaxation of one form of the boundary, with single points of it and of the perfect crystal, in our DFT code, 3 runs (60 to 120 atoms): 223 to 351 s each on 16 vCPUs (AMD EPYC).", "r²SCAN single points of the bicrystal and the perfect crystal, in our DFT code, 2 runs (60 atoms): 334 to 371 s each on 16 vCPUs (AMD EPYC).", "search for the weakest cut, on the learned potential PET-MAD (60 atoms): 29 s on 16 vCPUs (Intel Xeon).", "r²SCAN relaxation and single point of the cleaved cell, in our DFT code (60 atoms): 449 s on 16 vCPUs (AMD EPYC).", "PBEsol relaxation of the bulk, in our DFT code (2 atoms): 14 s on 16 vCPUs (AMD EPYC).", "PBEsol single points of the bicrystal and the perfect crystal, in our DFT code (60 atoms): 124 s on 16 vCPUs (AMD EPYC).", "PBEsol single point of the cleaved cell, in our DFT code (60 atoms): 137 s on 16 vCPUs (AMD EPYC).", "RPBE relaxation of the bulk, in our DFT code (2 atoms): 12 s on 16 vCPUs (AMD EPYC).", "RPBE single points of the bicrystal and the perfect crystal, in our DFT code (60 atoms): 129 s on 16 vCPUs (AMD EPYC).", "RPBE single point of the cleaved cell, in our DFT code (60 atoms): 140 s on 16 vCPUs (AMD EPYC).", "r²SCAN single points of the bicrystal and the perfect crystal, in our DFT code (120 atoms): 517 s on 32 vCPUs (AMD EPYC)."]}